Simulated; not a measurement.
{"formula": "BaYGa3O7", "space_group": "Cmm2", "property": "band gap", "method": {"name": "HSE06, without phonons or spin–orbit coupling, but for the values that name the coupling", "program": "dft"}, "values": {"band_gap_eV": 5.04, "gap_type": "direct", "valence_top_at": "Γ", "conduction_bottom_at": "Γ", "least_direct_gap_eV": 5.04, "band_gap_with_spin_orbit_eV": 5.03}, "structure": {"cell": {"a": 11.159, "b": 11.625, "c": 5.322}, "sites": [["Ba", "4e", 0, 0.1613, 0], ["Y", "4d", 0.3436, 0, 0.0292], ["Ga", "4c", 0.25, 0.25, 0.4861], ["Ga", "4d", 0.1563, 0, 0.4761], ["Ga", "4e", 0, 0.3638, 0.5378], ["O", "2a", 0, 0, 0.3738], ["O", "2b", 0, 0.5, 0.7247], ["O", "4d", 0.1741, 0, 0.8101], ["O", "4e", 0, 0.3814, 0.1981], ["O", "8f", 0.1265, 0.2913, 0.6898], ["O", "8f", 0.2252, 0.1199, 0.2887]], "relaxed_in": "r²SCAN", "starting_structure": "a guess, made by putting other elements into a known structure and scaling its cell"}, "ground_state": {"method": "r²SCAN", "program": "dft", "energy_above_hull_meV_per_atom": 34, "band_gap_eV": 3.97, "magnetic_order": "none"}, "notes_on_the_results": {"notes": ["The gap with spin–orbit coupling is HSE06's, less the 0.01 eV that the coupling takes from the gap in r²SCAN on this structure."], "on_the_method": {"known_error": "In our tests on crystals other than halides to which it gave 4 to 6 eV, HSE06 missed 14 measured band gaps by 0.4 eV on average, nearly always too narrow, and 28 edges of absorption by as much, either way."}}, "run_times": {"this_property": ["HSE06 single point (24 atoms, 16 k-points): 24 s on 16 vCPUs (AMD EPYC).", "r²SCAN+SOC single point with band energies (24 atoms, 24 k-points, with a search for the band edges over many further k-points): 98 s on 16 vCPUs (AMD EPYC).", "Together these used 33 vCPU-minutes.", "Of these, the runs added for a study of the band edges with spin–orbit coupling (methods run: r²SCAN+SOC) used 26 vCPU-minutes.", "A calculation may also rest on runs that weren't added for it."]}}